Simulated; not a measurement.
{"formula": "Ca4Pt4Ge3", "space_group": "C2/c", "property": "orbital make-up of the electronic states", "method": {"name": "r²SCAN, with Löwdin's projections of the states", "program": "our DFT code", "known_error": "In our tests on 61 crystals, our DFT code and VASP agreed within 0.05 eV on a centre and 1 point on a share nine times in ten, but another choice of orbitals often changes a share by 10 to 60% of itself, and typically moves a centre by 0.1 eV, or by 0.3 for an early metal's d and 0.7 for a metal's p."}, "notes": ["Our DFT code projects the states on free atoms' orbitals, made orthogonal by Löwdin's method, and our own script averages over energy, so counts and shares are approximate.", "A shell's centre is the mean energy of the middle 80% of its filled states, over all its element's atoms, and its marks are the means around their 10% and 90% points. Its count includes its share of the bonds, so a formally empty shell has one too.", "Energies are from the Fermi level, and states are counted down to −12 eV, or −17 for Ge 4s and Ge 4p. A shell may have gaps between its marks, so its centre is a mean and needn't be a level. Weight in a distant band can pull a mark far out, and the centre too.", "Densities of states are of both spins, and are converged to about 5%, except beside narrow peaks and in dips. Those at the Fermi level are averaged over about 0.1 eV, so beside a steep edge they take in its tail.", "The rest of the states lies in shells that aren't named, such as most elements' outer s, or in no orbital, as between the atoms. Most metals' empty p shells aren't projected on, so their neighbours' counts and shares take in part of that weight.", "The empty d shell of Ca is projected on for the shares, and not for the counts.", "The d shell of Ca is wide enough to take in part of the neighbours' states, so its weight at the Fermi level can be too high.", "These states are calculated without spin–orbit coupling, which would split Pt 5d."], "values": {"filled_shells": {"Pt 5d": {"electrons_per_atom": 9.2, "centre_eV": -3.62, "lower_mark_eV": -5.1, "upper_mark_eV": -2.3}, "Ge 4s": {"electrons_per_atom": 1.6, "centre_eV": -9.2, "lower_mark_eV": -10.4, "upper_mark_eV": -3.2}, "Ge 4p": {"electrons_per_atom": 3.4, "centre_eV": -3.35, "lower_mark_eV": -5.8, "upper_mark_eV": -0.7}}, "states_at_the_fermi_level_per_eV_per_atom": 0.28, "mean_states_per_eV_per_atom_in_ranges_from_the_fermi_level": {"−1.5 to 0 eV": 0.37, "−0.3 to 0 eV": 0.29, "0 to 0.3 eV": 0.32, "0 to 1.5 eV": 0.42}, "shares_at_the_fermi_level_percent": {"Ge 4p": 32, "Ca 3d": 25, "Pt 5d": 23, "Ge 4s": 2, "the rest": 17}, "states_at_the_fermi_level_per_eV_per_atom_of_its_element": {"Ca 3d": 0.19, "Pt 5d": 0.18, "Ge 4s": 0.026, "Ge 4p": 0.33}}, "structure": {"cell": {"a": 21.157, "b": 5.709, "c": 7.966, "beta": 110.35}, "sites": [["Ca", "8f", 0.0679, 0.139, 0.1758], ["Ca", "8f", 0.1703, 0.3783, 0.9088], ["Pt", "8f", 0.0615, 0.357, 0.5268], ["Pt", "8f", 0.2192, 0.1392, 0.3237], ["Ge", "4e", 0, 0.617, 0.25], ["Ge", "8f", 0.1709, 0.1332, 0.5707]], "relaxed_in": "r²SCAN", "starting_structure": "a guess, made by putting other elements into another crystal's structure, and relaxing or resizing it with learned potentials"}, "ground_state": {"method": "r²SCAN", "program": "our DFT code", "energy_above_hull_meV_per_atom": 0, "magnetic_order": "none"}, "notes_on_the_results": {"notes": ["Within 1.5 eV of the Fermi level the density of states, per eV and atom and averaged over about 0.1 eV, is highest (0.59) at +1.30 eV. Within 1.5 eV of the Fermi level it is lowest (0.27) at −0.35 eV."]}, "run_times": {"this_property": ["Our DFT code, r²SCAN single point with density of states, 2 runs (22 atoms, 245 k-points, 1,296-point k-mesh for the density of states): 3.4 to 5.2 min each on 16 vCPUs.", "Of these, the runs added for the analysis of the shells (methods run: r²SCAN) used 83 vCPU-minutes.", "Of these, the runs added for the analysis of the Fermi level (methods run: r²SCAN) used 54 vCPU-minutes.", "A calculation may also rest on runs that weren't added for it."]}}